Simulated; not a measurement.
{"formula": "ZrW2O8", "space_group": "Pmn2_1", "property": "effective masses", "method": {"name": "r²SCAN without spin–orbit coupling or phonons, as the bare bands' conductivity masses, averaged over each edge's carriers at 300 K", "program": "The DFT code and BoltzTraP2 26.3.1", "known_error": "We have no test on bands as narrow as its holes', whose masses depend strongly on the functional, and whose real carriers often hop as small polarons, while in our tests the electrons' masses of 12 semiconductors were 8% off HSE06's."}, "notes": ["A carrier's mass is the harmonic mean over directions.", "The distance to the next band is the least at one k-point, among the states within 0.1 eV of the edge.", "Spin–orbit coupling on its heavy atoms can change the masses markedly.", "Coordinates of k are in the reciprocal axes of the conventional cell.", "The remaining notes are on the crystal's structure and ground state.", "In a wide-gap oxide of Ti, V, Nb, Ta, Mo or W, the gap in r²SCAN is typically 0 to 15% below the measured edge of absorption, by our tests."], "values": {"electron_mass_mₑ": 0.88, "electron_masses_by_direction_mₑ": {"along a": 0.65, "along c": 0.88, "along b": 1.4}, "electron_density_of_states_mass_mₑ": 0.9, "effective_density_of_conduction_states_at_300_K_per_cm3": 2.1e+19, "conduction_bottom_at": "zone-boundary point k = (0, 0.5, 0)", "distance_to_the_next_conduction_band_eV": 0.32, "hole_mass_mₑ": 4.2, "hole_masses_by_direction_mₑ": {"along c": 2.1, "along a": 7.1, "along b": 9.1}, "hole_density_of_states_mass_mₑ": 6.7, "effective_density_of_valence_states_at_300_K_per_cm3": 4.3e+20, "valence_top_at": "zone-boundary point k = (0.5, 0, 0.5)", "distance_to_the_next_valence_band_eV": 0.0}, "structure": {"cell": {"a": 5.931, "b": 7.301, "c": 9.2}, "sites": [["Zr", "2a", 0, 0.2382, 0], ["W", "2a", 0, 0.0837, 0.4043], ["W", "2a", 0, 0.5363, 0.67], ["O", "2a", 0, 0.1288, 0.2139], ["O", "2a", 0, 0.2867, 0.5027], ["O", "2a", 0, 0.3404, 0.7933], ["O", "2a", 0, 0.7151, 0.7906], ["O", "4b", 0.2433, 0.4191, 0.0697], ["O", "4b", 0.2427, 0.9506, 0.4508]], "relaxed_in": "r²SCAN", "starting_structure": "a guess, made by putting other elements into another crystal's structure, and relaxing or resizing it with learned potentials"}, "ground_state": {"method": "r²SCAN", "program": "dft", "energy_above_hull_meV_per_atom": 46, "magnetic_order": "none"}, "notes_on_the_results": {"notes": ["Two bands meet at the valence top."]}, "run_times": {"this_property": ["r²SCAN single point with band energies, 5 runs (22 atoms, 24 k-points): from 12 s (bands at 30 k-points) to 55 s (bands at 320 k-points) on 16 vCPUs (AMD EPYC), summing to 3.2 min.", "BoltzTraP2, band interpolation and Boltzmann transport (22 atoms, 8 bands, 424 irreducible k-points): 4 s on 4 vCPUs (Intel Xeon).", "Together these used 51 vCPU-minutes."]}}